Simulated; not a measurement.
{"property": "how strain changes a point defect's energies", "host": "wurtzite GaN", "formula": "GaN", "defect": "B on a site of Ga paired with Mg on a site of Ga", "symbol": "B_Ga–Mg_Ga", "method": "Plane-wave PAW DFT, in a supercell of 300 sites with one k-point at Γ, Gaussian smearing of 0.01 eV and no symmetry, at 0 K and without vibrations, dispersion or spin–orbit coupling. Each charge starts from its own lowest site, structure and spin, which a search of many sites, rebonded shapes and random moves had found in r²SCAN and HSE06, without strain and with an older build. HSE06 relaxed the atoms to 0.005 eV/Å without strain, and to 0.01 at each strain of the series. DD-r²SCAN and r²SCAN each moved the atoms again, without strain. Each method has its own lattice and elastic constants, and its cutoff's middle is 510 eV in HSE06, 570 eV in DD-r²SCAN and 570 eV in r²SCAN. DD-r²SCAN is a dielectric-dependent global hybrid on r²SCAN, whose 18.4% of exact exchange is the inverse of r²SCAN's optical permittivity. G₀W₀ gives only the slope of the host's gap, on r²SCAN's orbitals and lattice and among 6×6×2 k-points, and warned that its gap or screening isn't converged. Each relaxed cell was searched for lower electronic states, with an open shell's net spin held. A strained one starts from the unstrained structure and magnetic order, so another form may come lower under strain. Dipoles come from the stress less the perfect supercell's, averaged over the defect's own symmetry. Charged formation energies have Kumagai and Oba's correction, with r²SCAN's static permittivity and its slope in the strain. Their dipoles take the band edge's own slope, in place of the program's estimated offset.", "known_error": "Against measurements, and as a share of their mean size, HSE06 missed the volumes of 12 dopants in Si, Ge, GaAs and diamond by 20% on average, the pressure shifts of 16 levels in Si, Ge, GaAs and InP by 19%, and the traceless dipoles of 6 defects in Si and diamond by 26%, with every clear sign right. Most of those levels' shifts are largely the band's own. No other host was checked, and so no oxide or nitride.", "definitions": "Strain and stress are positive in tension. The conventional cell's a lies along x and its b in the plane of x and y, and tensors are listed as xx, yy, zz, yz, xz and xy. The elastic dipole is minus the formation energy's slope in the strain, with the atoms' chemical potentials fixed. The relaxation volume is that energy's slope in the pressure, where 1 Å³ is 6.24 meV/GPa. It's the crystal's change of volume at a fixed number of sites. An atom's listed neighbours are only its nearest, and may leave out bonds that are over about a tenth longer. A charged defect's values depend on where its electrons go, and have the Fermi level tied to the valence band's top unless they name the conduction band. Where a strain splits either edge, dipoles and slopes take its mean, while the series takes the highest valence state and the lowest conduction one. Under biaxial strain the crystal is a film on the named plane with a free face, and under uniaxial stress a bar along the named direction with free sides, both by linear elasticity. Slopes are for the printed orientation under each equivalent plane or direction. The series takes at each sign the one that lowers the energy most, as if the defect could turn. Each charge is oriented and turned by itself, so the difference of two charges' printed slopes needn't be a level's. The values hold only for the printed form and its copies under the host's symmetry. Any form on an unlike site or along an unlike bond (basal instead of along c, or the reverse) wasn't strained, though it can lie close in energy and have slopes of the other sign.", "notes": [], "host_crystal": {"space_group": "P6_3mc", "a_b_c_Å": {"HSE06": [3.185, 3.185, 5.178], "DD-r²SCAN": [3.171, 3.171, 5.157], "r²SCAN": [3.184, 3.184, 5.184]}, "volume_per_atom_Å3": {"HSE06": 11.37, "DD-r²SCAN": 11.23, "r²SCAN": 11.38}, "bulk_modulus_GPa": {"HSE06": 199, "DD-r²SCAN": 209, "r²SCAN": 196}, "elastic_constants_in_HSE06_GPa": {"C11": 368, "C12": 134, "C13": 96, "C33": 402, "C44": 101, "C66": 117}, "band_gap_eV": {"HSE06": 3.22, "DD-r²SCAN": 3.81, "r²SCAN": 2.37}, "gap_under_pressure_meV_per_GPa": {"HSE06": 38.6, "DD-r²SCAN": 37.6, "r²SCAN": 35.7, "G₀W₀": 46.2}, "dipole_to_add_per_unit_charge_for_the_conduction_band_in_HSE06_eV": [5.9, 5.9, 11.2, 0.0, 0.0, 0.0]}, "states": [{"charge": 0, "net_spin_μB": 1, "structure_in_HSE06": {"point_group_within_0.04_Å": "1", "in_words": "One Mg has 4 N at 2.03 to 2.13 Å, and lies on a site of Ga, which in the perfect crystal has 4 neighbours at a mean 1.95 Å. One B has 3 N at 1.48 to 1.55 Å, and lies 0.55 Å from a site of Ga, which in the perfect crystal has 4 neighbours at a mean 1.95 Å. The host's other largest moves are N by 0.38 Å, N by 0.33 Å and N by 0.30 Å. The largest moments, in μB, are 0.73 on N.", "nearest_atoms_Å": ["Mg 1.01 1.22 -0.08", "B -1.01 -1.22 0.08", "N -0.70 0.06 -0.60", "N -1.96 -2.22 -0.58", "N -0.66 -1.41 1.57", "N 1.04 1.30 1.95", "N 2.72 0.34 -0.75", "N 1.04 3.18 -0.72", "N 1.30 -2.52 -0.81"]}, "Bader_charges_and_volumes_in_HSE06": "Mg +1.69 e and 5.1 Å³; B +2.23 e and 2.2 Å³; the perfect host's Ga +1.69 e and 9.1 Å³; the perfect host's N -1.69 e and 13.7 Å³", "elastic_dipole_eV": {"HSE06": [-0.2, -4.1, -8.9, 2.4, -4.2, -2.4], "DD-r²SCAN": [-0.2, -4.0, -9.0, 2.4, -4.2, -2.3], "r²SCAN": [-1.0, -4.3, -9.0, 2.3, -3.9, -2.0]}, "relaxation_volume_Å3": {"HSE06": -3.6, "DD-r²SCAN": -3.4, "r²SCAN": -3.9}, "slopes_of_the_formation_energy": {"meV_per_%_of_biaxial_strain": {"(0 0 1)": {"HSE06": 0, "DD-r²SCAN": -2, "r²SCAN": 10}}, "meV_per_%_of_strain_under_uniaxial_stress": {"[1 0 0]": {"HSE06": -25, "DD-r²SCAN": -26, "r²SCAN": -19}, "[1 1 0]": {"HSE06": 40, "DD-r²SCAN": 38, "r²SCAN": 37}, "[0 1 0]": {"HSE06": -14, "DD-r²SCAN": -14, "r²SCAN": -8}}}}, {"charge": -1, "net_spin_μB": 0, "structure_in_HSE06": {"point_group_within_0.1_Å": "1", "in_words": "One Mg has 4 N at 2.02 to 2.10 Å, and lies on a site of Ga, which in the perfect crystal has 4 neighbours at a mean 1.95 Å. One B has 4 N at 1.59 to 1.70 Å, and lies on a site of Ga, which in the perfect crystal has 4 neighbours at a mean 1.95 Å. The host's other largest moves are N by 0.35 Å.", "nearest_atoms_Å": ["Mg 0.80 1.34 0.00", "B -0.80 -1.34 0.00", "N -0.84 0.15 -0.55", "N -2.15 -2.17 -0.53", "N 0.59 -2.14 -0.54", "N -0.78 -1.35 1.70", "N 2.50 0.45 -0.65", "N 0.83 1.41 2.04", "N 0.82 3.30 -0.64"]}, "Bader_charges_and_volumes_in_HSE06": "Mg +1.69 e and 5.1 Å³; B +2.18 e and 2.1 Å³", "elastic_dipole_eV": {"HSE06": [-13.6, -12.9, -12.1, 0.4, -0.2, 1.2], "DD-r²SCAN": [-13.6, -13.0, -12.1, 0.4, -0.2, 1.2], "r²SCAN": [-13.4, -12.8, -11.7, 0.4, -0.2, 1.1]}, "relaxation_volume_Å3": {"HSE06": -10.4, "DD-r²SCAN": -9.9, "r²SCAN": -10.3}, "relaxation_volume_with_the_Fermi_level_at_the_conduction_band_Å3": {"HSE06": -16.5, "DD-r²SCAN": -15.9, "r²SCAN": -16.0}, "slopes_of_the_formation_energy": {"meV_per_%_of_biaxial_strain": {"(0 0 1)": {"HSE06": 207, "DD-r²SCAN": 207, "r²SCAN": 206}}, "meV_per_%_of_strain_under_uniaxial_stress": {"[1 0 0]": {"HSE06": 75, "DD-r²SCAN": 74, "r²SCAN": 74}, "[1 1 0]": {"HSE06": 55, "DD-r²SCAN": 54, "r²SCAN": 55}, "[0 1 0]": {"HSE06": 81, "DD-r²SCAN": 81, "r²SCAN": 81}}}}], "levels": [{"transition": "(0/-1)", "above_the_valence_band_eV": {"HSE06": 0.64, "DD-r²SCAN": 0.93, "r²SCAN": 0.17}, "growth_of_its_distance_from_the_valence_band_meV_per_GPa": {"HSE06": -42, "DD-r²SCAN": -41, "r²SCAN": -40}, "growth_of_its_distance_from_the_conduction_band_meV_per_GPa": {"HSE06": 81, "DD-r²SCAN": 78, "r²SCAN": 76}}], "agreement_of_the_methods": "Each of the defect's volumes and slopes has 3 methods. Of the 13 that aren't close to zero, they differ on the sign of 1 (the biaxial slope for the charge 0 on (0 0 1)), and their range is a median 5% of the largest size. They agree on the order of the charges' volumes.", "series_in_HSE06": {"hydrostatic_pressure": {"volume_change_%": [-1.5, 0.0, 1.5], "pressure_GPa": [3.09, 0.0, -2.88], "band_gap_eV": [3.341, 3.225, 3.11], "charge_0": {"change_in_formation_energy_meV": [-72, 0, 61], "mean_distance_from_Mg_to_its_4_nearest_N_Å": [2.051, 2.065, 2.079], "mean_distance_from_B_to_its_3_nearest_N_Å": [1.515, 1.52, 1.525]}, "charge_-1": {"change_in_formation_energy_meV": [-199, 0, 187], "mean_distance_from_Mg_to_its_4_nearest_N_Å": [2.043, 2.056, 2.069], "mean_distance_from_B_to_its_4_nearest_N_Å": [1.653, 1.662, 1.672]}, "(0/-1)_above_the_valence_band_eV": [0.513, 0.64, 0.766]}, "biaxial_strain_on_(0 0 1)": {"strain_%": [-2.0, -1.0, 0.0, 1.0, 2.0], "stress_GPa": [-9.77, -4.71, 0.0, 4.37, 8.4], "volume_change_per_unit_strain": 1.52, "band_gap_eV": [3.321, 3.282, 3.225, 3.094, 2.944], "rise_of_the_valence_top_beyond_its_mean_slope_meV": [15, 4, 0, 62, 137], "charge_0": {"change_in_formation_energy_meV": [-62, -15, 0, -14, -55], "mean_distance_from_Mg_to_its_4_nearest_N_Å": [2.031, 2.048, 2.065, 2.083, 2.101], "mean_distance_from_B_to_its_3_nearest_N_Å": [1.513, 1.517, 1.52, 1.523, 1.526]}, "charge_-1": {"change_in_formation_energy_meV": [-465, -220, 0, 136, 241], "mean_distance_from_Mg_to_its_4_nearest_N_Å": [2.027, 2.041, 2.056, 2.071, 2.087], "mean_distance_from_B_to_its_4_nearest_N_Å": [1.646, 1.654, 1.662, 1.671, 1.68]}, "(0/-1)_above_the_valence_band_eV": [0.237, 0.435, 0.64, 0.79, 0.935]}, "uniaxial_stress_along_[1 0 0]_unless_another_is_named": {"strain_%": [-1.0, 0.0, 1.0], "stress_GPa": [-3.15, 0.0, 3.02], "volume_change_per_unit_strain": 0.52, "band_gap_eV": [3.206, 3.225, 3.166], "rise_of_the_valence_top_beyond_its_mean_slope_meV": [39, 0, 36], "charge_0": {"direction": ["[1 1 0]", null, "[1 0 0]"], "change_in_formation_energy_meV": [-42, 0, -32], "mean_distance_from_Mg_to_its_4_nearest_N_Å": [2.058, 2.065, 2.071], "mean_distance_from_B_to_its_3_nearest_N_Å": [1.518, 1.52, 1.521]}, "charge_-1": {"direction": ["[0 1 0]", null, "[1 1 0]"], "change_in_formation_energy_meV": [-122, 0, 17], "mean_distance_from_Mg_to_its_4_nearest_N_Å": [2.051, 2.056, 2.062], "mean_distance_from_B_to_its_4_nearest_N_Å": [1.659, 1.662, 1.664]}, "(0/-1)_above_the_valence_band_eV": [0.559, 0.64, 0.689]}}, "run_times": ["HSE06 relaxation and search for lower states of the perfect supercell, in the DFT code (300 atoms): 44 s on one H100.", "HSE06 relaxation and search for lower states, in the DFT code, 2 runs (300 atoms): 55 to 56 s each on one H100.", "HSE06 relaxations and searches for lower states under strain of the perfect supercell, in the DFT code, 5 runs (300 atoms): 83 to 145 s each on one H200.", "HSE06 relaxations and searches for lower states under strain, in the DFT code, 2 runs (300 atoms): 338 to 343 s each on one H100.", "DD-r²SCAN relaxation and search for lower states of the perfect supercell, in the DFT code (300 atoms): 58 s on one H200.", "DD-r²SCAN relaxation and search for lower states, in the DFT code, 2 runs (300 atoms): 64 to 68 s each on one H100.", "r²SCAN relaxation and search for lower states of the perfect supercell, in the DFT code (300 atoms): 103 s on 32 vCPUs (AMD EPYC).", "r²SCAN relaxation and search for lower states, in the DFT code, 2 runs (300 atoms): 256 to 346 s each on 32 vCPUs (AMD EPYC 9755, Intel Xeon)."]}